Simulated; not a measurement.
{"property": "nucleation of a metal on a surface: a small cluster, flat against heaped", "metal": "Mo", "atoms": 4, "substrate": "monolayer 1T-SnS₂", "series": ["Mo clusters on monolayer 1T-SnS₂, by the number of atoms", "Clusters of 4 atoms on monolayer 1T-SnS₂, by the metal", "Clusters of 4 Mo atoms, by the substrate"], "slab": "It's one free-standing layer. Its cell has 48 atoms.", "method": "Plane-wave PAW DFT, with a dipole correction, a 2×2 k-mesh and 0.03 eV of Gaussian smearing, from which the energies are extrapolated to none. r²SCAN+rVV10 (cutoff 450 eV) chose the structures. PBEsol (420 eV) and rev-vdW-DF2 (420 eV) relaxed those again wherever they give a value, with no wider search. Each of these has its own lattice constant. HSE06+D3(BJ) (420 eV) gives single points on r²SCAN+rVV10's structures. In the DFT code each final energy had a search for lower electronic states with collinear spins, which doesn't try every magnetic order. There is no spin–orbit, zero-point or thermal term, and no vibrations were calculated. The free atom is in each method's lowest state, which needn't be the real atom's.", "search": "The learned potentials PET-MAD-S v1.6.0 and PET-OMat-S v1.0.0 (with D3) and a third one relaxed 582 random, grown and altered starts, some of them as deep as the lone adatom, and any that split or came within 4.3 Å of its periodic image was dropped. r²SCAN+rVV10 at 450 eV on a 1×1 k-mesh shifted off Γ began to relax 25 of their low structures, and went on with 9, of which 4 had the full settings. A potential also chose some of the relaxations' steps, but every structure here ends on DFT's own forces (at most 0.06 eV/Å, or 0.08 in the other relaxed methods). The lone adatom was relaxed from a structure that another search had found.", "definitions": "A cluster is heaped if an atom sits on top of others, or stands over 1.2 Å above one and clearly further from the slab, so an upright one counts. Any other is called flat, and can be tilted, puckered or even three-dimensional. Either may be a saddle. One under which a bond of the slab has parted counts apart, as reacted. Reactions, alloying and defects weren't searched for. But for their difference, the energies are of the lower of flat and heaped, and a positive binding is a gain.", "known_errors": "This method missed our own marks against measurements. In r²SCAN+rVV10, dimers' binding on metals had a median error of 47% (0.09 eV; always guessing the measured median gives 34%), too strong in 6 of 14, with the right sign in 10 of 11 changes over 0.1 eV. Lone atoms' binding, nearly all on metals, had a median error of 26% (0.53 eV; always guessing the measured median gives 15%), too strong in 21 of 26, with the right sign in 48 of 62 changes over 0.1 eV. Whether the flat cluster of six is the lower gave the observed wetting in 50 of 59 pairs, and wrongly said 'wets' in 9 and 'does not wet' in 0, while guessing that metals alone are wetted gets 50. No nitride, silica or passivated face was among these. A search of twice the effort from another seed, on 25 random pairs of this sort, ended over 0.1 eV lower for 8 of 129 structures and as much higher for 1 (by at most 1.2 eV, or 11% of that one's binding against free atoms). It found 6 forms that the first hadn't, and missed 3. With a denser mesh (and a metal one layer thicker) or a wider sheet, the binding per atom of 12 clusters of four against free atoms moved by at most 0.09 eV (2%). Heaped less flat moved by at most 0.11 eV (10% of its mean size), but for one case whose new search missed the lowest heap, by 2.0 eV.", "doubts": ["Some of these results are doubtful; see the notes after them."], "note": "Its flat form's atoms differ in height by 1.0 Å, so that form isn't a level layer.", "energies_eV": {"heaped less flat, for the whole cluster (positive if flat is lower)": {"r²SCAN+rVV10": -1.39, "HSE06+D3(BJ)": -0.94}, "binding per atom, against lone adatoms": {"r²SCAN+rVV10": -0.42, "PBEsol": -0.45, "rev-vdW-DF2": -0.51, "HSE06+D3(BJ)": -0.42}, "energy per atom over the bulk metal": {"r²SCAN+rVV10": 2.06, "PBEsol": 1.75, "rev-vdW-DF2": 1.62}, "binding per atom, against free atoms": {"r²SCAN+rVV10": 3.93, "PBEsol": 5.37, "rev-vdW-DF2": 5.14, "HSE06+D3(BJ)": 3.9}}, "agreement_on_the_sign": {"heaped less flat, for the whole cluster (positive if flat is lower)": "all 2 methods agree", "binding per atom, against lone adatoms": "all 4 methods agree"}, "changes_of_form": ["In PBEsol the flat cluster reacted with the surface.", "In rev-vdW-DF2 the flat cluster reacted with the surface."], "reacted_over_the_lowest_intact_in_r²SCAN+rVV10_eV": -4.98, "structures_in_r²SCAN+rVV10": {"surface_cell_ang": [[14.62, 0.0], [7.31, 12.66]], "flat": {"shape": "planar", "raised_atoms": 0, "distances_between_neighbours_ang": [2.18, 2.31, 2.77, 2.79], "each_atom's_nearest_in_the_slab_ang": ["S 2.35, S 2.37, S 2.69, Sn 2.71", "S 2.34, S 2.44", "S 2.35, S 2.45", "S 2.36, S 2.36, Sn 2.71, S 2.72"], "heights_over_the_clean_slab's_highest_atom_but_H_ang": [0.38, 1.41, 1.42, 0.39], "largest_move_of_a_slab_atom_but_H_ang": 1.13, "bader_charge_e": 2.58, "atoms'_Hirshfeld_moments_muB": [0.2, -1.0, 1.0, -0.2], "moment_of_the_cell_muB": 0.0, "highest_filled_and_lowest_empty_level_on_the_mesh_from_the_vacuum_eV": [-4.71, -4.57], "binding_within_the_cluster_lifted_off_and_frozen_eV": 6.71, "binding_of_that_frozen_cluster_to_the_slab_eV": 7.61, "distance_to_its_periodic_image_ang": 11.3, "atoms_from_its_middle_ang": ["Mo -0.56 1.65 -0.52", "Mo 1.66 0.31 0.51", "Mo 0.58 -1.59 0.52", "Mo -1.69 -0.36 -0.51"], "nearest_slab_atoms_ang": ["S 0.49 -0.28 -1.43", "S -2.22 3.30 -0.62", "S -3.96 0.25 -0.63", "S 3.58 0.05 -0.99", "S 1.73 -3.14 -0.98", "S 1.73 3.05 -0.77", "Sn -0.26 2.16 -3.16", "Sn -2.00 -0.89 -3.15", "S -1.82 -3.06 -0.77"]}, "heaped": {"shape": "three-dimensional", "raised_atoms": 1, "distances_between_neighbours_ang": [2.45, 2.45, 2.48, 3.36, 3.36, 3.36], "each_atom's_nearest_in_the_slab_ang": ["S 2.66", "S 2.25, S 2.29, S 2.30", "S 2.25, S 2.30, S 2.30", "S 2.25, S 2.30, S 2.30"], "heights_over_the_clean_slab's_highest_atom_but_H_ang": [1.89, 0.38, 0.37, 0.37], "largest_move_of_a_slab_atom_but_H_ang": 0.93, "bader_charge_e": 2.77, "atoms'_Hirshfeld_moments_muB": [0.0, 0.0, 0.0, 0.0], "moment_of_the_cell_muB": 0.0, "highest_filled_and_lowest_empty_level_on_the_mesh_from_the_vacuum_eV": [-4.79, -4.52], "binding_within_the_cluster_lifted_off_and_frozen_eV": 5.63, "binding_of_that_frozen_cluster_to_the_slab_eV": 10.07, "distance_to_its_periodic_image_ang": 11.3, "atoms_from_its_middle_ang": ["Mo 0.02 0.01 1.13", "Mo -1.69 -0.97 -0.37", "Mo 0.00 1.94 -0.38", "Mo 1.68 -0.97 -0.38"], "nearest_slab_atoms_ang": ["S -0.01 0.00 -1.52", "S -1.84 -3.26 -0.53", "S -3.74 0.03 -0.53", "S 1.83 -3.26 -0.52", "S -1.91 3.22 -0.52", "S 3.74 0.04 -0.52", "S 1.90 3.22 -0.52", "Sn -1.89 -1.09 -3.13", "Sn 1.88 -1.09 -3.14", "Sn 0.00 2.18 -3.14"]}, "reacted": {"shape": "three-dimensional", "distances_between_neighbours_ang": [2.61, 2.68, 2.69, 3.04, 3.1, 3.21], "each_atom's_nearest_in_the_slab_ang": ["S 2.36, S 2.37, S 2.44", "S 2.43, S 2.44, S 2.62, S 2.65, Sn 2.68, Sn 2.70", "S 2.28, S 2.29, S 2.30", "S 2.41, S 2.42, S 2.56, Sn 2.69, S 2.70, Sn 2.70"], "heights_over_the_clean_slab's_highest_atom_but_H_ang": [-0.4, -0.64, 1.39, -0.67], "slab_bonds_parted": {"S–Sn": 5}, "largest_move_of_a_slab_atom_but_H_ang": 1.48, "bader_charge_e": 3.46, "atoms'_Hirshfeld_moments_muB": [0.0, 0.0, 0.0, 0.0], "moment_of_the_cell_muB": 0.0, "highest_filled_and_lowest_empty_level_on_the_mesh_from_the_vacuum_eV": [-5.29, -4.79], "distance_to_its_periodic_image_ang": 11.4, "atoms_from_its_middle_ang": ["Mo 0.06 1.85 -0.32", "Mo 1.52 -0.87 -0.56", "Mo -0.05 -0.05 1.47", "Mo -1.52 -0.93 -0.59"], "nearest_slab_atoms_ang": ["S -0.01 -2.22 0.78", "S 1.94 0.97 0.96", "S -1.92 1.06 0.72", "S 0.37 4.08 0.37", "S -3.56 -2.15 0.35", "S 3.60 -2.12 0.42", "S 1.82 -1.13 -3.18", "Sn 3.81 0.11 -1.54", "Sn -3.82 0.04 -1.61", "S -1.88 -1.04 -3.26", "Sn -1.80 -3.44 -1.52", "Sn 1.86 -3.39 -1.47", "Sn -1.91 3.17 -1.68", "Sn 1.66 3.00 -2.35", "Sn -0.01 0.39 -2.79"]}}, "states_in_HSE06+D3(BJ)": {"flat": {"moment_of_the_cell_muB": 0.0, "highest_filled_and_lowest_empty_level_on_the_mesh_from_the_vacuum_eV": [-4.83, -4.33]}, "heaped": {"moment_of_the_cell_muB": 2.0, "highest_filled_and_lowest_empty_level_on_the_mesh_from_the_vacuum_eV": [-4.83, -4.66]}, "clean slab": {"band_edges_from_the_vacuum_on_a_3x3_mesh_through_Gamma_eV": [-7.41, -4.94]}, "D3's_part_of_heaped_less_flat_which_can_jump_with_coordination_eV": -0.04}, "lone_adatom": {"binding_against_the_free_atom_eV": {"r²SCAN+rVV10": 4.35, "PBEsol": 5.82, "rev-vdW-DF2": 5.65, "HSE06+D3(BJ)": 4.32}, "in_r²SCAN+rVV10": {"each_atom's_nearest_in_the_slab_ang": ["S 2.26, S 2.26, S 2.26"], "heights_over_the_clean_slab's_highest_atom_but_H_ang": [-0.12], "largest_move_of_a_slab_atom_but_H_ang": 0.97, "bader_charge_e": 1.08, "atoms'_Hirshfeld_moments_muB": [0.0], "moment_of_the_cell_muB": 0.0, "highest_filled_and_lowest_empty_level_on_the_mesh_from_the_vacuum_eV": [-6.72, -5.35]}}, "free_atom's_unpaired_electrons": {"r²SCAN+rVV10": 6.0, "PBEsol": 6.0, "rev-vdW-DF2": 6.0, "HSE06+D3(BJ)": 6.0}, "bulk_metal_cohesive_energy_eV": {"r²SCAN+rVV10": 5.99, "PBEsol": 7.12, "rev-vdW-DF2": 6.76}, "clean_slab_in_r²SCAN+rVV10": {"band_edges_from_the_vacuum_on_a_3x3_mesh_through_Gamma_eV": [-7.12, -5.16]}, "other_runs": "Those of the lone adatom, the clean slab and the other references are in this pair's record of two atoms, and each smaller cluster's in its own.", "notes_on_the_results": {"doubts": ["With 2 Mo, a flat structure that was about 2.2 eV lower on the rough settings didn't keep that form as it was relaxed further. So the flat one that is left lies high, and the energies that would rest on it are left out.", "With 3 Mo, a flat structure that was about 2.7 eV lower on the rough settings didn't keep that form as it was relaxed further. So the flat one that is left lies high, and the energies that would rest on it are left out.", "With 3 Mo, a heaped structure that was about 2.2 eV lower on the rough settings didn't keep that form as it was relaxed further. So the heaped one that is left lies high, and the energies that would rest on it are left out.", "With 2, 3 and 4 Mo a reacted structure lies lower in r²SCAN+rVV10, so the intact ones that the energies use are only metastable.", "The program questioned the state or energy of the flat cluster in HSE06+D3(BJ) (dispersion_reference_change)."]}, "run_times": ["relaxations with a learned potential, and not DFT, 5 runs (52 atoms): 1 to 18 s each on one shared H100.", "search for a cluster's structures on the learned potential PET-MAD-S v1.6.0 (52 atoms): 313 s on 8 vCPUs (AMD EPYC).", "search for a cluster's structures on the learned potential PET-OMat-S v1.0.0 (52 atoms): 337 s on 8 vCPUs (AMD EPYC).", "r²SCAN+rVV10 points of a first look at a cluster, in the DFT code, 10 runs (52 atoms): 213 to 680 s each on 8 vCPUs (AMD EPYC, AMD EPYC 9755, Intel Xeon).", "r²SCAN+rVV10 points of a first look at a cluster (first steps chosen on PET-MAD-S v1.6.0, corrected to them), in the DFT code, 6 runs (52 atoms): 234 to 628 s each on 8 vCPUs (AMD EPYC, Intel Xeon).", "r²SCAN+rVV10 points of a first look at a cluster (first steps chosen on PET-OMat-S v1.0.0, corrected to them), in the DFT code, 5 runs (52 atoms): 218 to 581 s each on 8 vCPUs (AMD EPYC, Intel Xeon).", "r²SCAN+rVV10 points that relax a cluster (first steps chosen on PET-MAD-S v1.6.0, corrected to them), in the DFT code, 2 runs (52 atoms): 122 to 503 s each on 8 vCPUs (AMD EPYC, Intel Xeon).", "r²SCAN+rVV10 points that relax a cluster, in the DFT code, 4 runs (52 atoms): 108 to 675 s each on 8 vCPUs (Intel Xeon).", "r²SCAN+rVV10 points that relax a cluster (first steps chosen on PET-OMat-S v1.0.0, corrected to them), in the DFT code (52 atoms): 1,169 s on 8 vCPUs (AMD EPYC).", "r²SCAN+rVV10 points that relax a cluster, with the search for lower states, in the DFT code, 2 runs (52 atoms): 316 to 653 s each on 16 vCPUs (AMD EPYC, Intel Xeon Platinum 8488C).", "r²SCAN+rVV10 points that relax a cluster, with the search for lower states (first steps chosen on PET-MAD-S v1.6.0, corrected to them), in the DFT code, 2 runs (52 atoms): 406 to 2,263 s each on 16 vCPUs (AMD EPYC, Intel Xeon).", "search for a cluster's structures at the lone adatom's depth, on the learned potential PET-MAD-S v1.6.0, 2 runs (52 atoms): 85 to 133 s each on 16 vCPUs (AMD EPYC, Intel Xeon).", "search for a cluster's structures at the lone adatom's depth, on the learned potential PET-OMat-S v1.0.0, 2 runs (52 atoms): 64 to 71 s each on 16 vCPUs (Intel Xeon).", "r²SCAN+rVV10 points of a first look at a cluster (first steps chosen on PET-MAD-S v1.6.0, corrected to them), in the DFT code, 3 runs (52 atoms): 29 to 45 s each on one H100.", "r²SCAN+rVV10 points of a first look at a cluster (first steps chosen on PET-OMat-S v1.0.0, corrected to them), in the DFT code (52 atoms): 64 s on one H100.", "r²SCAN+rVV10 points that relax a cluster (first steps chosen on PET-OMat-S v1.0.0, corrected to them), in the DFT code (52 atoms): 20 s on one H100.", "r²SCAN+rVV10 points that relax a cluster (first steps chosen on PET-MAD-S v1.6.0, corrected to them), in the DFT code (52 atoms): 22 s on one H100.", "PBEsol points that relax a cluster, with the search for lower states, in the DFT code, 2 runs (52 atoms): 277 to 1,397 s each on 16 vCPUs (Intel Xeon, Intel Xeon Platinum 8259CL).", "rev-vdW-DF2 points that relax a cluster, with the search for lower states, in the DFT code, 2 runs (52 atoms): 219 to 1,687 s each on 16 vCPUs (AMD EPYC 9755, Intel Xeon).", "HSE06+D3(BJ) single point of a cluster on its slab, with the search for lower states, in the DFT code, 2 runs (52 atoms): 1,675 to 5,214 s each on 32 vCPUs (Intel Xeon).", "r²SCAN+rVV10 single points of a cluster lifted off its slab, with the search for lower states, in the DFT code, 2 runs (4 atoms): 245 to 264 s each on 8 vCPUs (AMD EPYC 9755).", "PBEsol points that relax a cluster, with the search for lower states (first steps chosen on PET-MAD-S v1.6.0, corrected to them), in the DFT code (52 atoms): 369 s on 16 vCPUs (Intel Xeon).", "rev-vdW-DF2 points that relax a cluster, with the search for lower states (first steps chosen on PET-MAD-S v1.6.0, corrected to them), in the DFT code (52 atoms): 403 s on 16 vCPUs (Intel Xeon)."]}